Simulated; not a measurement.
{"material": "P-4m2 Ga₂AsP(100) [zincblende (110)] on R-3m AgScO₂(01-12)", "family": "junctions of semiconductors and insulators", "design": {"substrate": "AgScO2", "film": "Ga2AsP", "fit": 1}, "method": "One abrupt interface between two stoichiometric slabs in vacuum, at 0 K, with the film strained to the substrate. Indices are on the axes of each space group's standard setting. Each crystal was relaxed beforehand in r²SCAN+rVV10 in VASP. The learned potential PET-MAD ranked its faces and endings, and with D3 chose the arrangement, and but for magnetic metals and some other magnets set the film's thinning and inner displacements and each slab's far face, which DFT holds as they are. r²SCAN+rVV10 in our DFT code (PAW, 480 eV, dipole correction) relaxed up to 6 Å on each side of the interface, and the same atoms of each slab alone, for up to three pairs of endings. The values are those of the pair with the highest work of separation less the cost of its two cuts, which is the potential's less what the bare slabs gain in DFT. Band edges are those of the unstrained bulk crystals in HSE06, plus any spin–orbit shift from r²SCAN in VASP, lined up by the atoms' potentials in each slab's middle, and followed to the interface along any field there.", "check_against_measurements": {"summary": "The valence offsets were compared with published measurements on 103 pairs, whatever face was measured, and the conduction offsets on 40, many of them derived from measured gaps. They were 0.91 and 0.93 eV off (root mean square). Half of the valence offsets were within 0.38 eV, but 19 missed by over 1 eV, and the worst by 3.9 eV. Sorted afterwards, those with a face that is said to be made neutral by a partly filled plane, or with a warning of a field, did no better than predicting no change, and those with a gap of over 6 eV were about 1.2 eV off. The work and the dipole are unchecked. About a fifth of the library was added after this comparison: most of its magnets, ordered alloys and semimetals, every crystal of over 24 atoms, and those with Pr, Nd or a noble gas.", "properties": {"valence offset": {"bar": "missed, with a mean error in a change of 0.92 eV, against a bar of 0.35 and 1.76 for predicting no change", "least_change_taken_as_resolved": "0.95 eV"}, "conduction offset": {"bar": "missed, with a mean error in a change of 0.70 eV, against a bar of 0.35 and 1.42 for predicting no change", "least_change_taken_as_resolved": "0.95 eV"}}}, "known_limit": "Our DFT code often warns that a k-mesh, which is shifted off Γ, lacks the crystal's symmetry. For 107 bulk crystals with that warning, the HSE06 gaps were within 0.1 eV of VASP's. Its effect on the slabs is untested.", "warnings": ["Under this face, Ga₂AsP's ordered cell has planes with unlike shares of As and P, where a random alloy's are alike. So its bare levels and the values belong to this ordering and ending, and needn't be the alloy's.", "Ga₂AsP is a small ordered cell, which stands for a crystal whose mixed atoms are usually disordered. Its gap and band edges may differ from a random one's by a few tenths of an eV.", "Nothing tests how far the two crystals would react in time, or whether this interface could be grown. Other faces, endings or oxygen contents can give very different values."], "caution": "Some of these results are doubtful; see the notes after them.", "substrate": {"formula": "AgScO2", "space_group": "R-3m", "lattice_lengths_A": [3.199, 3.199, 18.572], "face": "(01-12)", "cells_in_the_ending": 1, "outer_planes_before_relaxing": "O, AgSc at 0.6 Å, O at 1.2 Å, O at 2.7 Å", "on_the_relaxed_bare_face": "each element's outermost atom lies at a depth of 0.0 Å for O, 0.6 Å for Sc and 0.6 Å for Ag", "hse06_gap_eV": 3.52, "r2scan_rvv10_gap_without_spin_orbit_coupling_eV": 2.52, "spin_orbit_coupling_included": true, "bare_ionisation_energy_eV": 6.1, "bare_electron_affinity_eV": 2.58}, "film": {"formula": "Ga2AsP", "space_group": "P-4m2", "lattice_lengths_A": [3.912, 3.912, 5.561], "face": "(100)", "cells_in_the_ending": 1, "outer_planes_before_relaxing": "GaP, GaAs at 2.0 Å", "on_the_relaxed_bare_face": "each element's outermost atom lies at a depth of 0.0 Å for P, 0.6 Å for Ga and 2.2 Å for As", "note": "The lattice lengths are the unstrained crystal's, and the bare levels the strained film's.", "hse06_gap_eV": 1.76, "r2scan_rvv10_gap_without_spin_orbit_coupling_eV": 1.45, "spin_orbit_coupling_included": true, "bare_ionisation_energy_eV": 5.33, "bare_electron_affinity_eV": 3.57}, "fit": "3 cells of Ga₂AsP(100) on 3 of AgScO₂(01-12), with [011] along [01-1-1], in 62.0 Å² and 156 atoms; the film is strained by +0.0% and −5.0% in the plane and +1.8% along its normal", "values": {"valence_offset_eV": 1.97, "conduction_offset_eV": 0.21, "work_of_separation_J_per_m2": 0.88, "shortest_distance_across_A": 1.63, "interface_dipole_eV": 1.2, "alignment": "staggered (type II), with the lower conduction edge in AgScO₂ and the higher valence edge in Ga₂AsP"}, "standard_errors": {}, "definitions": {"valence_offset_eV": "The film's valence edge less the substrate's.", "conduction_offset_eV": "The film's conduction edge less the substrate's.", "work_of_separation_J_per_m2": "The energy to part the interface into two relaxed slabs, with the film still strained.", "shortest_distance_across_A": "The shortest distance between an atom of the substrate and one of the film.", "interface_dipole_eV": "How far joining raises the film's levels against the substrate's, from where a common vacuum level puts them."}, "search": ["the learned potential PET-MAD, with D3's dispersion, relaxed 32 placings of 2 pairs of endings, and has a work of separation of 0.91 J/m² for this one", "AgScO₂ ends, before relaxing and in one cell of its face, in O, AgSc at 0.6 Å, O at 1.2 Å, O at 2.7 Å", "Ga₂AsP ends, before relaxing and in one cell of its face, in GaP, GaAs at 2.0 Å", "Ga₂AsP's indices are on its ordered cell's axes, and its (100) is the (110) face of its parent zincblende"], "other_endings": ["in the same DFT with Ga₂AsP ending in GaAs, GaP at 2.0 Å, which ranks 0.26 J/m² behind: valence offset +1.81 eV, conduction offset +0.05 eV, dipole +1.05 eV and work of separation 0.61 J/m², with a bare ionisation energy of 5.33 eV for Ga₂AsP and Ga–O nearest across (its joined cell's furthest atom, of O, moved 1.43 Å; less sure, for a rearranged joined cell and the start of a reaction or of mixing)"], "bonding": "shortest distance across 1.63 Å (P–O, the film's atom first); contacts within 1.17 times their covalent radii and 0.7 Å of both atoms' shortest: P–O 1.6 per nm² at 1.63 Å, Ga–O 3.2 per nm² at 1.88–1.92 Å, P–Ag 3.2 per nm² at 2.42–2.51 Å, Ga–Ag 3.2 per nm² at 2.62–2.78 Å, P–Sc 1.6 per nm² at 3.03 Å", "structure": {"cell_A": [[0.0, 6.46, 0.0], [-9.598, 0.0, 0.0], [0.0, 0.0, 56.0]], "symbols": "O Ag Sc O O Ag Sc O O Ag Sc O O Ag Sc O O Ag Sc O O Ag Sc O O Ag Sc O O Ag Sc O O Ag Sc O O Ag Sc O O Ag Sc O O Ag Sc O O Ag Sc O O Ag Sc O O Ag Sc O O Ag Sc O O Ag Sc O O Ag Sc O O Ag Sc O O Ag Sc O O Ag Sc O Ga As Ga P Ga As Ga P Ga As Ga P Ga As Ga P Ga As Ga P Ga As Ga P Ga As Ga P Ga As Ga P Ga As Ga P Ga As Ga P Ga As Ga P Ga As Ga P Ga As Ga P Ga As Ga P Ga As Ga P Ga As Ga P Ga As Ga P Ga As Ga P", "substrate_atoms": 84, "positions_from_the_learned_potential_A": [[-3.2, 3.62, 7.4], [-3.2, 1.65, 7.98], [-4.8, 4.68, 7.99], [-3.2, 6.08, 8.43], [-4.8, 4.47, 10.01], [-4.8, 2.49, 10.59], [-3.2, 5.76, 10.51], [-4.8, 0.5, 11.13], [-3.2, 5.27, 12.58], [-3.2, 3.29, 13.18], [-4.8, 0.06, 13.18], [-3.2, 1.31, 13.77], [-4.8, 6.06, 15.24], [-4.8, 4.08, 15.83], [-3.2, 0.85, 15.83], [-4.8, 2.1, 16.42], [-6.4, 0.4, 17.89], [-3.2, 4.88, 18.49], [-4.8, 1.65, 18.49], [-3.2, 2.9, 19.08], [-4.79, 1.18, 20.55], [-4.82, 5.63, 21.17], [-3.21, 2.41, 21.13], [-4.82, 3.65, 21.91], [-6.43, 1.74, 23.03], [-6.74, 6.12, 23.85], [-4.78, 2.89, 23.82], [-3.24, 4.16, 24.62], [-0.0, 3.62, 7.4], [-0.0, 1.65, 7.98], [-1.6, 4.68, 7.99], [-9.6, 6.08, 8.43], [-1.6, 4.47, 10.01], [-1.6, 2.49, 10.59], [-0.0, 5.76, 10.51], [-1.6, 0.5, 11.13], [-0.0, 5.27, 12.58], [-0.0, 3.29, 13.18], [-1.6, 0.06, 13.18], [-0.0, 1.31, 13.77], [-1.6, 6.06, 15.24], [-1.6, 4.08, 15.83], [-0.0, 0.85, 15.83], [-1.6, 2.1, 16.42], [-3.2, 0.4, 17.89], [-0.0, 4.88, 18.49], [-1.6, 1.65, 18.49], [-0.0, 2.9, 19.08], [-1.59, 1.22, 20.56], [-1.61, 5.69, 21.17], [-9.59, 2.48, 21.11], [-1.62, 3.7, 21.79], [-3.15, 1.85, 23.14], [-2.51, 0.05, 24.91], [-1.66, 3.04, 23.7], [-0.12, 3.2, 25.23], [-6.4, 3.62, 7.4], [-6.4, 1.65, 7.98], [-8.0, 4.68, 7.99], [-6.4, 6.08, 8.43], [-8.0, 4.47, 10.01], [-8.0, 2.49, 10.59], [-6.4, 5.76, 10.51], [-8.0, 0.5, 11.13], [-6.4, 5.27, 12.58], [-6.4, 3.29, 13.18], [-8.0, 0.06, 13.18], [-6.4, 1.31, 13.77], [-8.0, 6.06, 15.24], [-8.0, 4.08, 15.83], [-6.4, 0.85, 15.83], [-8.0, 2.1, 16.42], [-9.6, 0.4, 17.89], [-6.4, 4.88, 18.49], [-8.0, 1.65, 18.49], [-6.4, 2.9, 19.08], [-8.02, 1.2, 20.55], [-8.0, 5.68, 21.22], [-6.39, 2.42, 21.13], [-7.95, 3.71, 21.91], [-9.58, 1.95, 23.07], [-0.07, 6.24, 23.67], [-7.96, 2.91, 23.82], [-6.4, 3.15, 25.13], [-2.93, 0.4, 47.84], [-3.86, 4.81, 48.6], [-3.12, 3.91, 46.42], [-3.95, 1.75, 46.25], [-3.16, 0.74, 44.27], [-3.94, 4.95, 44.34], [-3.12, 3.92, 42.32], [-3.96, 1.76, 42.31], [-3.17, 0.76, 40.32], [-3.96, 4.99, 40.32], [-3.12, 3.92, 38.33], [-3.96, 1.76, 38.33], [-3.17, 0.76, 36.34], [-3.96, 4.99, 36.34], [-3.12, 3.92, 34.35], [-3.96, 1.76, 34.35], [-3.17, 0.76, 32.36], [-3.96, 4.99, 32.36], [-3.15, 3.92, 30.34], [-3.95, 1.75, 30.4], [-3.16, 0.72, 28.44], [-4.0, 4.96, 28.32], [-3.03, 3.74, 26.47], [-3.85, 1.55, 26.4], [-6.13, 4.71, 47.84], [-7.06, 2.66, 48.6], [-6.32, 1.76, 46.42], [-7.15, 6.05, 46.25], [-6.36, 5.04, 44.27], [-7.14, 2.8, 44.34], [-6.32, 1.76, 42.32], [-7.16, 6.06, 42.31], [-6.37, 5.07, 40.32], [-7.16, 2.83, 40.32], [-6.32, 1.76, 38.33], [-7.16, 6.06, 38.33], [-6.37, 5.07, 36.34], [-7.16, 2.83, 36.34], [-6.32, 1.76, 34.35], [-7.16, 6.06, 34.35], [-6.37, 5.07, 32.36], [-7.16, 2.83, 32.36], [-6.29, 1.78, 30.39], [-7.13, 6.08, 30.34], [-6.43, 5.15, 28.24], [-7.12, 2.89, 28.44], [-6.22, 1.85, 26.48], [-7.24, 6.21, 26.25], [-9.33, 2.56, 47.84], [-0.66, 0.5, 48.6], [-9.52, 6.07, 46.42], [-0.75, 3.9, 46.25], [-9.56, 2.89, 44.27], [-0.74, 0.65, 44.34], [-9.52, 6.07, 42.32], [-0.76, 3.91, 42.31], [-9.57, 2.92, 40.32], [-0.76, 0.68, 40.32], [-9.52, 6.07, 38.33], [-0.76, 3.91, 38.33], [-9.57, 2.92, 36.34], [-0.76, 0.68, 36.34], [-9.52, 6.07, 34.35], [-0.76, 3.91, 34.35], [-9.57, 2.92, 32.36], [-0.76, 0.68, 32.36], [-9.49, 6.08, 30.35], [-0.78, 3.93, 30.4], [-9.51, 2.87, 28.5], [-0.76, 0.66, 28.36], [-0.03, 6.17, 26.25], [-0.65, 3.95, 26.57]], "relaxed_positions_A": [[-3.2, 3.62, 7.4], [-3.2, 1.65, 7.98], [-4.8, 4.68, 7.99], [-3.2, 6.08, 8.43], [-4.8, 4.47, 10.01], [-4.8, 2.49, 10.59], [-3.2, 5.76, 10.51], [-4.8, 0.5, 11.13], [-3.2, 5.27, 12.58], [-3.2, 3.29, 13.18], [-4.8, 0.06, 13.18], [-3.2, 1.31, 13.77], [-4.8, 6.06, 15.24], [-4.8, 4.08, 15.83], [-3.2, 0.85, 15.83], [-4.8, 2.1, 16.42], [-6.4, 0.4, 17.89], [-3.2, 4.88, 18.49], [-4.8, 1.65, 18.49], [-3.2, 2.9, 19.08], [-4.8, 1.15, 20.53], [-4.83, 5.62, 21.22], [-3.21, 2.37, 21.15], [-4.82, 3.63, 21.89], [-6.43, 1.72, 23.02], [-6.74, 6.14, 23.87], [-4.77, 2.89, 23.85], [-3.26, 4.14, 24.6], [-0.0, 3.62, 7.4], [-0.0, 1.65, 7.98], [-1.6, 4.68, 7.99], [-9.6, 6.08, 8.43], [-1.6, 4.47, 10.01], [-1.6, 2.49, 10.59], [-0.0, 5.76, 10.51], [-1.6, 0.5, 11.13], [0.0, 5.27, 12.58], [0.0, 3.29, 13.18], [-1.6, 0.06, 13.18], [0.0, 1.31, 13.77], [-1.6, 6.06, 15.24], [-1.6, 4.08, 15.83], [0.0, 0.85, 15.83], [-1.6, 2.1, 16.42], [-3.2, 0.4, 17.89], [0.0, 4.88, 18.49], [-1.6, 1.65, 18.49], [0.0, 2.9, 19.08], [-1.59, 1.18, 20.53], [-1.6, 5.66, 21.18], [-9.59, 2.45, 21.13], [-1.62, 3.67, 21.77], [-3.15, 1.84, 23.13], [-2.47, 0.05, 24.9], [-1.64, 3.04, 23.73], [-0.09, 3.18, 25.24], [-6.4, 3.62, 7.4], [-6.4, 1.65, 7.98], [-8.0, 4.68, 7.99], [-6.4, 6.08, 8.43], [-8.0, 4.47, 10.01], [-8.0, 2.49, 10.59], [-6.4, 5.76, 10.51], [-8.0, 0.5, 11.13], [-6.4, 5.27, 12.58], [-6.4, 3.29, 13.18], [-8.0, 0.06, 13.18], [-6.4, 1.31, 13.77], [-8.0, 6.06, 15.24], [-8.0, 4.08, 15.83], [-6.4, 0.85, 15.83], [-8.0, 2.1, 16.42], [-9.6, 0.4, 17.89], [-6.4, 4.88, 18.49], [-8.0, 1.65, 18.49], [-6.4, 2.9, 19.08], [-8.01, 1.18, 20.53], [-7.98, 5.67, 21.23], [-6.39, 2.41, 21.14], [-7.95, 3.68, 21.88], [-9.58, 1.93, 23.06], [-0.08, 6.16, 23.62], [-7.97, 2.9, 23.84], [-6.41, 3.12, 25.14], [-2.93, 0.38, 47.86], [-3.86, 4.79, 48.61], [-3.13, 3.89, 46.43], [-3.96, 1.73, 46.26], [-3.16, 0.72, 44.29], [-3.94, 4.93, 44.36], [-3.12, 3.9, 42.33], [-3.97, 1.74, 42.33], [-3.18, 0.74, 40.34], [-3.97, 4.97, 40.34], [-3.12, 3.9, 38.35], [-3.97, 1.74, 38.35], [-3.18, 0.74, 36.36], [-3.97, 4.97, 36.36], [-3.12, 3.9, 34.37], [-3.97, 1.74, 34.36], [-3.18, 0.74, 32.37], [-3.97, 4.97, 32.37], [-3.15, 3.9, 30.36], [-3.96, 1.73, 30.41], [-3.17, 0.7, 28.46], [-4.0, 4.93, 28.32], [-3.03, 3.72, 26.46], [-3.85, 1.52, 26.4], [-6.13, 4.69, 47.86], [-7.06, 2.64, 48.61], [-6.32, 1.74, 46.43], [-7.16, 6.03, 46.26], [-6.36, 5.02, 44.29], [-7.14, 2.78, 44.36], [-6.32, 1.74, 42.33], [-7.16, 6.04, 42.33], [-6.38, 5.05, 40.34], [-7.16, 2.81, 40.34], [-6.32, 1.74, 38.35], [-7.16, 6.04, 38.35], [-6.38, 5.05, 36.36], [-7.16, 2.81, 36.36], [-6.32, 1.74, 34.37], [-7.16, 6.04, 34.36], [-6.38, 5.05, 32.37], [-7.16, 2.81, 32.37], [-6.3, 1.76, 30.4], [-7.14, 6.06, 30.34], [-6.43, 5.14, 28.25], [-7.13, 2.86, 28.44], [-6.21, 1.82, 26.49], [-7.27, 6.18, 26.24], [-9.33, 2.54, 47.86], [-0.66, 0.48, 48.61], [-9.52, 6.05, 46.43], [-0.76, 3.88, 46.26], [-9.56, 2.87, 44.29], [-0.75, 0.63, 44.36], [-9.52, 6.05, 42.33], [-0.77, 3.89, 42.33], [-9.58, 2.9, 40.34], [-0.77, 0.66, 40.34], [-9.52, 6.05, 38.35], [-0.77, 3.89, 38.35], [-9.58, 2.9, 36.36], [-0.77, 0.66, 36.36], [-9.52, 6.05, 34.37], [-0.77, 3.89, 34.36], [-9.58, 2.9, 32.37], [-0.77, 0.66, 32.37], [-9.49, 6.06, 30.37], [-0.78, 3.91, 30.41], [-9.53, 2.85, 28.52], [-0.77, 0.63, 28.37], [-0.06, 6.14, 26.24], [-0.66, 3.92, 26.58]], "largest_force_eV_per_A": 0.038}, "notes_on_the_results": {"warnings": ["The joined cell has rearranged, moving an atom of O in AgScO₂ by 1.6 Å, and another search could end elsewhere.", "The crystals have begun to react or mix, and the values include that. These atoms have lost at least half of their shortest bonds to their own crystal, and are bonded to the other: 1 Ag of AgScO₂ (from O to P) and 1 Ag of AgScO₂ (from O to Ga)."]}, "run_times": ["structure search with the learned potential PET-MAD and D3 (156 atoms): 310 s on 16 vCPUs (AMD EPYC).", "r²SCAN+rVV10 potentials and edges of a bulk crystal in our DFT code, 2 runs (4 atoms): 5 to 7 s each on 16 vCPUs (AMD EPYC, Intel Xeon).", "HSE06 band edges of a bulk crystal in our DFT code, 2 runs (4 atoms): 6 to 9 s each on 16 vCPUs (AMD EPYC).", "r²SCAN+rVV10 relaxation of a slab in our DFT code, 5 runs (72 to 156 atoms): 87 to 747 s each on 16 vCPUs (AMD EPYC).", "r²SCAN+rVV10 single point of a slab in our DFT code, 5 runs (72 to 156 atoms): 46 to 160 s each on 16 vCPUs (AMD EPYC, Intel Xeon)."]}